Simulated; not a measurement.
{"formula": "VAlGe", "space_group": "P4/nmm", "property": "plasma frequency and Fermi velocity", "method": {"name": "r²SCAN", "program": "The DFT code and BoltzTraP2 26.3.1", "known_error": "In our tests on 28 metals, its plasma frequencies missed the measured ones by 13% in the median and were mostly too high, most of all in the magnets Fe and FeSn, at 1.7 and 2.6 times the measured."}, "notes": ["BoltzTraP2 interpolated the bands from 220 irreducible k-points. The sums over the Fermi surface are at 300 K, without spin–orbit coupling. The plasma frequency is Drude's, unscreened. All electrons are taken to have one mean free path λ, which isn't calculated. Correlations that make electrons heavier are left out."], "values": {"plasma_frequency_eV": 2.77, "rms_fermi_velocity_1e5_m_per_s": 2.88, "resistivity_times_mean_free_path_1e-16_ohm_m2": 19.7, "lowest_plasma_frequency_eV": 1.8, "highest_plasma_frequency_eV": 3.15, "resistivity_times_mean_free_path_along_best_axis_1e-16_ohm_m2": 15.5, "resistivity_times_mean_free_path_along_worst_axis_1e-16_ohm_m2": 42.3}, "structure": {"origin_choice": 2, "cell": {"a": 3.855, "c": 6.202}, "sites": [["V", "2a", 0.75, 0.25, 0], ["Al", "2c", 0.25, 0.25, 0.309], ["Ge", "2c", 0.25, 0.25, 0.7153]], "relaxed_in": "r²SCAN", "starting_structure": "a guess, made by putting other elements into another crystal's structure, and relaxing or resizing it with learned potentials"}, "ground_state": {"method": "r²SCAN", "program": "dft", "energy_above_hull_meV_per_atom": 22, "magnetic_order": "none"}, "notes_on_the_results": {"notes": ["The plasma frequency is 3.15 eV in the ab plane and 1.80 along c, with a root mean square of 2.77. On their own k-mesh, these sums have 0.54 states per eV and atom at the Fermi level.", "The resistivity times λ is 15.5 × 10⁻¹⁶ Ω m² in the ab plane and 42.3 along c, with a harmonic mean of 19.7."]}, "run_times": {"this_property": ["r²SCAN single point with band energies, 3 runs (6 atoms, 490 k-points): from 8 s (bands at 84 k-points) to 15 s (bands at 320 k-points) on 4 vCPUs (AMD EPYC), summing to 32 s.", "BoltzTraP2, band interpolation and Boltzmann transport, 2 runs (6 atoms, 5 bands): 3 s (84 irreducible k-points) and 4 s (220 irreducible k-points) on 4 vCPUs (AMD EPYC).", "Together these used 2.6 vCPU-minutes."]}}